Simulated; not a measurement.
{"series": "Adsorption of ZnEt2 on α-Al₂O₃(0001)", "what_changes": "how the surface is ended", "about": "These values are gathered from the members' own records, and the series may have further members that aren't given here. A pair of members is compared in the methods that have both. The methods disagree on it if two put it in opposite orders, each by more than any stated margin, and it's otherwise too close to tell if one is within that margin. Signs are counted likewise. A percentage is null where the mean size is within the margin. Agreement between methods doesn't show that they're right.", "quantities": [{"quantity": "adsorption energy, in eV", "methods_and_checks": ["Plane-wave PAW DFT, with one adsorbate in a periodic slab's cell. A learned potential proposed the poses, r²SCAN+rVV10 relaxed the best, and the other functionals took its lowest structure, which they relaxed again on metals and left as it was elsewhere, so another form may be lower in them. Each value is for the lowest structure found in which the adsorbate stays whole, counted from the clean slab and the free adsorbate, and is negative for binding. A member that reacted in every start, or in effect in its lowest structure, is missing. Reactions weren't searched for and no barrier was calculated, so a member with no remark on a lower product may be only metastable too. Members can also differ in their cell, as each one's coverage shows, and unlike surfaces in their slab's thickness and in how fully they're ended."], "members": [{"member": "bare α-Al₂O₃(0001)", "note": "0.7 per nm²; Zn bonded to the surface's O at 1.95 Å; the search also met a lower product of a reaction, at -2.63 eV in r²SCAN+rVV10; its class is unchecked against measurements", "r²SCAN+rVV10": -2.2, "rev-vdW-DF2": -1.74, "RPBE-D3": -1.83, "HSE06-D3": -2.33, "ωB97M-V": -2.17}, {"member": "chlorinated α-Al₂O₃(0001), with 5.1 terminal Cl and 5.1 bridging OH per nm²", "note": "0.7 per nm²; no bond to the surface; its class is unchecked against measurements", "r²SCAN+rVV10": -0.34, "rev-vdW-DF2": -0.29, "RPBE-D3": -0.33, "HSE06-D3": -0.4, "ωB97M-V": -0.37}, {"member": "fluorinated α-Al₂O₃(0001), with 15.3 bridging F per nm²", "note": "0.7 per nm²; no bond to the surface; its class is unchecked against measurements", "r²SCAN+rVV10": -0.41, "rev-vdW-DF2": -0.34, "RPBE-D3": -0.44, "HSE06-D3": -0.51, "ωB97M-V": -0.43}, {"member": "fluorinated α-Al₂O₃(0001), with 5.1 terminal F and 5.1 bridging F per nm²", "note": "0.7 per nm²; C bonded to the surface's Al at 2.04 Å, with 1 Al–F bond of the slab opened; the search also met a lower product of a reaction, at -1.47 eV in r²SCAN+rVV10; its class is unchecked against measurements", "r²SCAN+rVV10": -0.82, "rev-vdW-DF2": -0.52, "RPBE-D3": -0.5, "HSE06-D3": -0.78, "ωB97M-V": -0.75}, {"member": "hydroxylated α-Al₂O₃(0001), with 15.3 bridging OH per nm²", "note": "0.7 per nm²; Zn bonded to the surface's O at 2.16 Å; its class is unchecked against measurements", "r²SCAN+rVV10": -0.88, "rev-vdW-DF2": -0.64, "RPBE-D3": -0.87, "HSE06-D3": -0.95, "ωB97M-V": -0.9}, {"member": "hydroxylated α-Al₂O₃(0001), with 5.1 terminal OH and 5.1 bridging OH per nm²", "note": "0.7 per nm²; Zn partly bonded to the surface's O at 2.32 Å; its class is unchecked against measurements", "r²SCAN+rVV10": -0.78, "rev-vdW-DF2": -0.5, "RPBE-D3": -0.62, "HSE06-D3": -0.74, "ωB97M-V": -0.73}], "agreement": {"margin": 0.05, "all methods": {"on_each_member's_sign": {"agree": 6, "disagree": 0}, "on_each_pair's_order": {"agree": 13, "disagree": 0, "too_close_to_tell": 2}}, "rev-vdW-DF2 against r²SCAN+rVV10": {"on_each_member's_sign": {"agree": 6, "disagree": 0}, "on_each_pair's_order": {"agree": 13, "disagree": 0, "too_close_to_tell": 2}, "mean_difference": 0.233, "mean_absolute_difference_as_percent_of_the_mean_size": 25.8, "mean_absolute_difference_in_changes_between_members_as_percent_of_their_mean_size": 25.9}, "RPBE-D3 against r²SCAN+rVV10": {"on_each_member's_sign": {"agree": 6, "disagree": 0}, "on_each_pair's_order": {"agree": 14, "disagree": 0, "too_close_to_tell": 1}, "mean_difference": 0.14, "mean_absolute_difference_as_percent_of_the_mean_size": 16.6, "mean_absolute_difference_in_changes_between_members_as_percent_of_their_mean_size": 28.7}, "HSE06-D3 against r²SCAN+rVV10": {"on_each_member's_sign": {"agree": 6, "disagree": 0}, "on_each_pair's_order": {"agree": 14, "disagree": 0, "too_close_to_tell": 1}, "mean_difference": -0.0467, "mean_absolute_difference_as_percent_of_the_mean_size": 8.1, "mean_absolute_difference_in_changes_between_members_as_percent_of_their_mean_size": 11.9}, "ωB97M-V against r²SCAN+rVV10": {"on_each_member's_sign": {"agree": 6, "disagree": 0}, "on_each_pair's_order": {"agree": 14, "disagree": 0, "too_close_to_tell": 1}, "mean_difference": 0.0133, "mean_absolute_difference_as_percent_of_the_mean_size": 4.1, "mean_absolute_difference_in_changes_between_members_as_percent_of_their_mean_size": 7.1}}}]}